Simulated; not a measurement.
{"series": "Adsorption of substituted benzenes on amorphous Si₂N₂O with 1.7 NH₂, 3.4 OH and 3.4 NH per nm²", "what_changes": "the substituent", "about": "These values are gathered from the members' own records, and the series may have further members that aren't given here. A pair of members is compared in the methods that have both. The methods disagree on it if two put it in opposite orders, each by more than any stated margin, and it's otherwise too close to tell if one is within that margin. Signs are counted likewise. A percentage is null where the mean size is within the margin. Agreement between methods doesn't show that they're right.", "quantities": [{"quantity": "adsorption energy, in eV", "methods_and_checks": ["Plane-wave PAW DFT, with one adsorbate in a periodic slab's cell. A learned potential proposed the poses, r²SCAN+rVV10 relaxed the best, and the other functionals took its lowest structure, which they relaxed again on metals and left as it was elsewhere, so another form may be lower in them. Each value is for the lowest structure found in which the adsorbate stays whole, counted from the clean slab and the free adsorbate, and is negative for binding. A member that reacted in every start, or in effect in its lowest structure, is missing. Reactions weren't searched for and no barrier was calculated, so a member with no remark on a lower product may be only metastable too. Members can also differ in their cell, as each one's coverage shows, and unlike surfaces in their slab's thickness and in how fully they're ended."], "members": [{"member": "C6H6", "note": "0.8 per nm²; no bond to the surface; counted from a metastable form of the clean slab; its class is unchecked against measurements", "r²SCAN+rVV10": -0.49, "rev-vdW-DF2": -0.44, "RPBE-D3": -0.52, "HSE06-D3": -0.58, "ωB97M-V": -0.52}, {"member": "aniline", "note": "0.8 per nm²; hydrogen-bonded; counted from a metastable form of the clean slab; its class is unchecked against measurements", "r²SCAN+rVV10": -0.83, "rev-vdW-DF2": -0.79, "RPBE-D3": -0.79, "HSE06-D3": -0.89, "ωB97M-V": -0.78}, {"member": "PhSH", "note": "0.8 per nm²; hydrogen-bonded; counted from a metastable form of the clean slab; its class is unchecked against measurements", "r²SCAN+rVV10": -0.76, "rev-vdW-DF2": -0.67, "RPBE-D3": -0.73, "HSE06-D3": -0.88, "ωB97M-V": -0.82}, {"member": "benzaldehyde", "note": "0.8 per nm²; hydrogen-bonded; counted from a metastable form of the clean slab; its class is unchecked against measurements", "r²SCAN+rVV10": -0.91, "rev-vdW-DF2": -0.8, "RPBE-D3": -0.82, "HSE06-D3": -0.95, "ωB97M-V": -0.93}], "agreement": {"margin": 0.05, "all methods": {"on_each_member's_sign": {"agree": 4, "disagree": 0}, "on_each_pair's_order": {"agree": 4, "disagree": 0, "too_close_to_tell": 2}}, "rev-vdW-DF2 against r²SCAN+rVV10": {"on_each_member's_sign": {"agree": 4, "disagree": 0}, "on_each_pair's_order": {"agree": 5, "disagree": 0, "too_close_to_tell": 1}, "mean_difference": 0.0725, "mean_absolute_difference_as_percent_of_the_mean_size": 9.7, "mean_absolute_difference_in_changes_between_members_as_percent_of_their_mean_size": 18.8}, "RPBE-D3 against r²SCAN+rVV10": {"on_each_member's_sign": {"agree": 4, "disagree": 0}, "on_each_pair's_order": {"agree": 5, "disagree": 0, "too_close_to_tell": 1}, "mean_difference": 0.0325, "mean_absolute_difference_as_percent_of_the_mean_size": 6.4, "mean_absolute_difference_in_changes_between_members_as_percent_of_their_mean_size": 27.8}, "HSE06-D3 against r²SCAN+rVV10": {"on_each_member's_sign": {"agree": 4, "disagree": 0}, "on_each_pair's_order": {"agree": 5, "disagree": 0, "too_close_to_tell": 1}, "mean_difference": -0.0775, "mean_absolute_difference_as_percent_of_the_mean_size": 10.4, "mean_absolute_difference_in_changes_between_members_as_percent_of_their_mean_size": 20.3}, "ωB97M-V against r²SCAN+rVV10": {"on_each_member's_sign": {"agree": 4, "disagree": 0}, "on_each_pair's_order": {"agree": 5, "disagree": 0, "too_close_to_tell": 1}, "mean_difference": -0.015, "mean_absolute_difference_as_percent_of_the_mean_size": 5.4, "mean_absolute_difference_in_changes_between_members_as_percent_of_their_mean_size": 25.6}}}]}